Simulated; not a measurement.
{"reaction": "Rh(acac)(cod) + SiH2Cl2 → RhH(SiHCl2)(acac)(cod)", "what": "Oxidative addition in the gas: the metal inserts into the Si–H bond of SiH2Cl2.", "abbreviations": {"acac": "acetylacetonate, C5H7O2", "cod": "1,5-cyclooctadiene, C8H12"}, "about": "One reaction of two uncharged molecules in the gas. The first is a precursor for atomic layer or chemical vapour deposition, a fragment of one or the product of its earlier exchanges, and the other a co-reactant, etchant, by-product or radical that it may meet. Such reactions run where doses overlap, and are only analogues of those on a surface. The reaction was listed by rule, so the same pair may react faster in another way, and its molecules may never have been made. Each is taken as a monomer, though some, such as BH3 and many of Al's, dimerise. Formulas show which atoms are joined, and no multiple bonds.", "method": {"program": "PySCF 2.15.1, in Gaussian basis sets with density fitting. Elements beyond Kr have scalar-relativistic core potentials, and lighter ones no relativity.", "search": "The learned potential OrbMol-v2 searched each molecule's shapes, conformers and spins. It sought the path from random guesses with the bonds half made, and by drawing the free molecules together, and followed each saddle down on both sides. Isomers of one complex are taken to interconvert freely.", "structures": "The lowest few forms of each molecule and the lowest path's saddles were relaxed in ωB97X-D3(BJ), in def2-TZVP with def2-SVP on C and H. So were that path's intermediates, and the reactants' complex and the deepest one where the potential binds them by over 34 kJ/mol, in one whole spin. That functional also gave the harmonic vibrations (by finite differences), the dipoles, the Mayer bond orders and the Hirshfeld charges, whose free atoms are spherical, spin-restricted Hartree–Fock ones.", "energies": "Single points on those structures in def2-TZVPD, with no counterpoise correction. ωB97M-V is the main method, and each molecule has the spin that is lowest in it. Open shells are unrestricted, and so is a singlet saddle, pair's complex or molecule with a partly filled d shell, where ωB97X-D3(BJ) finds that lower. Those states were tested for stability only in that functional, from which the others start. The d⁰ molecules of Cr, Ru and Os were tested too, unless a doubt says otherwise, but are taken as open shells only where all four functionals prefer that by 8 kJ/mol or more, since exact exchange favours it. Other singlet molecules are restricted and untested. r²SCAN has no exact exchange, and usually puts barriers too low. Spin–orbit coupling is left out, but for the levels of free O, OH and halogen atoms, which are from separate first-order PBE0 runs in our DFT code.", "thermal_terms": "Ideal gases at 1 bar, of rigid rotors with unscaled harmonic vibrations, each in one conformer. The entropy of modes under about 100 cm⁻¹ is damped by Grimme's formula. All the methods share these terms.", "rates": "Transition-state theory from the free reactants over each saddle, with Eckart's tunnelling. That is in series with their meeting, as hard spheres 5 Å across, and with the products' parting, by detailed balance with such a meeting (or for a single product, with its falling apart at kT/h). They're forward rates, in the limit of high pressure, with any complex in a steady state. An error of 10 kJ/mol changes one eightfold at 300 °C. The shared entropies' error can be tenfold too, and isn't in the spread."}, "known_errors": ["Against measurements on small molecules, ωB97M-V missed three of our five marks. Its reaction enthalpies are off by 7 kJ/mol on average (8%) in 27 cases with no transition metal, which passed, and by 20 (24%) in 14 with one, which missed. Its 16 rates of abstraction are off threefold on average, which passed. Its 12 other rates are off twentyfold, and their changes between like cases by 106%, which missed. The worst are its only two of transition metals: Ti(NMe2)4 with NH3 is ten million times too slow, for no known reason, and Fe(CO)4 with H2, which changes spin, 20,000 times too fast. Its 20 activation energies are off by 7 kJ/mol (42%), which missed. In that order CCSD(T), which lacks that Ti case, is off by 6%, 16%, elevenfold, eightfold and 21%. Four more cases have no calculated rate. Nearly all the rates are of silanes and germanes, and none is of Mo, W, Ru, Rh or Ir, nor of an exchange between centres, a silylation, an addition to an oxo or a transfer of O.", "In 47 random cases with a rate, most of them small, a separate search from other random starts gave one over ten times higher in 1 (2%), by 300,000 times, and over ten times lower in 2.", "DFT refines only the potential's lowest saddle for a stage, unless that fails. "], "molecules": {"Rh(acac)(cod)": {"spin": "singlet", "charges_e": ["Rh +0.34"], "dipole_D": 0.47, "symmetry_number": 2}, "SiH2Cl2": {"spin": "singlet", "reacting_bonds": ["Si–H 1.47 Å, order 0.94"], "charges_e": ["Si +0.35"], "dipole_D": 1.23, "symmetry_number": 2}, "RhH(SiHCl2)(acac)(cod)": {"spin": "singlet", "reacting_bonds": ["Rh–Si 2.25 Å, order 0.96", "Rh–H 1.54 Å, order 0.80"], "charges_e": ["Rh +0.31"], "dipole_D": 5.35, "symmetry_number": 1}}, "the_parted_bond_in_the_product": "Si–H 2.40 Å, order 0.10", "reaction_enthalpy_at_298_K_kJ_mol": {"ωB97M-V": -29.2, "PW6B95-D3(BJ)": -19.6, "PBE0-D3(BJ)": -23.2, "r²SCAN-D4": -31.7, "range": "12.1 kJ/mol, 47% of their mean size", "signs": "agree"}, "of_which_zero_point_kJ_mol": 5.9, "reaction_entropy_at_298_K_J_mol_K": -173.6, "ωB97M-V_reaction_free_energy_at_1_bar_kJ_mol": {"100 °C": 36.4, "200 °C": 54.8, "300 °C": 73.1, "400 °C": 91.3}, "paths": [{"whole_spin": "singlet", "tries": 208, "path": "The lowest found. A lower one may exist.", "stages": [{"saddle_between": "the reactants' complex and the product, by descents in DFT", "imaginary_mode_cm-1": "69i", "enthalpy_over_the_free_reactants_at_298_K_kJ_mol": {"ωB97M-V": 5.7, "PW6B95-D3(BJ)": 3.5, "PBE0-D3(BJ)": 1.8, "r²SCAN-D4": 1.5, "range": "4.2 kJ/mol, of values near zero", "signs": "too near zero to tell"}, "of_which_zero_point_kJ_mol": 4.4, "entropy_at_298_K_J_mol_K": -185.1, "parting": ["Si–H 1.50 Å, order 0.77"], "forming": ["Rh–Si 2.72 Å, order 0.29", "Rh–H 1.96 Å, order 0.19"], "charge_on_the_first_reactants_atoms_e": 0.09, "structure_Å": "Rh 0.00 0.00 0.00; C 1.14 0.54 -4.14; H 1.19 -0.11 -5.02; H 2.14 0.98 -3.95; H 0.45 1.37 -4.33; C 0.69 -0.19 -2.90; O 0.72 0.53 -1.84; C 0.28 -1.52 -3.00; H 0.33 -1.97 -3.99; C -0.12 -2.37 -1.93; C -0.40 -3.83 -2.24; H -1.43 -4.06 -1.93; H -0.26 -4.07 -3.30; H 0.28 -4.45 -1.63; O -0.26 -2.04 -0.73; C 1.69 0.77 0.91; H 2.51 0.70 0.19; C 0.74 1.81 0.68; H 0.93 2.45 -0.19; C -0.12 2.45 1.76; H 0.48 3.14 2.38; H -0.87 3.08 1.25; C -0.83 1.40 2.62; H -0.26 1.18 3.53; H -1.80 1.81 2.97; C -1.09 0.11 1.87; H -2.13 -0.09 1.61; C -0.23 -0.99 1.88; H -0.66 -1.96 1.61; C 1.12 -1.05 2.56; H 1.64 -1.93 2.16; H 0.99 -1.23 3.64; C 1.98 0.20 2.29; H 3.04 -0.06 2.37; H 1.80 0.97 3.06; Cl -3.55 1.91 0.03; Si -2.00 1.38 -1.21; H -1.75 -0.06 -0.89; H -1.08 2.52 -1.25; Cl -2.72 1.22 -3.14"}]}], "rates": {"°C": [100, 200, 300, 400], "log10_rate_constant_cm3_per_molecule_and_s": {"ωB97M-V": [-17.0, -16.8, -16.6, -16.5], "PW6B95-D3(BJ)": [-16.7, -16.5, -16.4, -16.3], "PBE0-D3(BJ)": [-16.5, -16.4, -16.3, -16.2], "r²SCAN-D4": [-16.4, -16.3, -16.2, -16.2], "range": [0.6, 0.5, 0.4, 0.3]}, "ωB97M-V_log10_chance_per_collision": [-7.4, -7.2, -7.1, -7.0], "ωB97M-V_limited_at_300_°C_by": "a saddle", "ωB97M-V_tunnelling_factor_at_the_highest_saddle": [1.0, 1.0, 1.0, 1.0]}, "doubts": ["A single product has to lose its energy in collisions, so at a reactor's low pressure the rate can be far lower, or the product may fall apart in another way."], "run_times": ["search over shapes, conformers and spins, with the learned potential OrbMol-v2, 2 runs (35 to 40 atoms): 163 to 370 s each on 16 vCPUs (AMD EPYC).", "ωB97X-D3(BJ) relaxations and vibrations, and single points in four functionals, in PySCF (35 atoms): 6,096 s on 16 vCPUs (AMD EPYC).", "search over shapes, conformers and spins, with the learned potential OrbMol-v2 (5 atoms): 13 s on 4 vCPUs (Intel Xeon).", "ωB97X-D3(BJ) relaxations and vibrations, and single points in four functionals, in PySCF (5 atoms): 66 s on 4 vCPUs (AMD EPYC).", "ωB97X-D3(BJ) relaxations and vibrations, and single points in four functionals, in PySCF, 2 runs (40 atoms): 10,757 to 12,621 s each on 32 vCPUs (AMD EPYC, Intel Xeon).", "search for a reaction's path, with the learned potential OrbMol-v2, 2 runs (40 atoms): 1,992 to 2,383 s each on 16 vCPUs (AMD EPYC).", "ωB97X-D3(BJ) saddle search and vibrations, and single points in four functionals, in PySCF (40 atoms): 21,100 s on 32 vCPUs (AMD EPYC)."]}